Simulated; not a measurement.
{"series": "Guests on sites of Te at the intrinsic stacking fault on (1 1 1) in zinc-blende CdTe", "what_changes": "the guest", "about": "These values are gathered from the members' own records, and the series may have further members that aren't given here. A pair of members is compared in the methods that have both. The methods disagree on it if two put it in opposite orders, each by more than any stated margin, and it's otherwise too close to tell if one is within that margin. Signs are counted likewise. A percentage is null where the mean size is within the margin. Agreement between methods doesn't show that they're right.", "quantities": [{"quantity": "the segregation energy on the site nearest the fault's middle, in eV", "methods_and_checks": [{"for": ["a vacancy of Te, neutral", "O on a site of Te, neutral", "S on a site of Te, neutral", "Se on a site of Te, neutral"], "about": "Each energy is against a site far from the fault, and is negative where the fault binds the guest. r²SCAN relaxed a member in the DFT code, with plane waves and PAW, and any other functional is a single point on that structure, scaled to its own volume but for HSE06 and TASK. No segregation energy has been checked against a measurement."}, {"for": ["N on a site of Te, at a charge of −1", "P on a site of Te, at a charge of −1", "As on a site of Te, at a charge of −1", "Sb on a site of Te, at a charge of −1"], "about": "Each energy is against a site far from the fault, and is negative where the fault binds the guest. The fault is polar: in r²SCAN an electron's potential energy steps by +0.015 eV across it, as the height rises towards the cation face. So a negative guest lies 0.015 eV higher anywhere above the fault, until free carriers screen the step. Its energies are shifted to count from the crystal on the other side, with the repeated cell's own field taken out. Every method takes r²SCAN's step, so they agree more than they otherwise would. r²SCAN relaxed a member in the DFT code, with plane waves and PAW, and any other functional is a single point on that structure, scaled to its own volume but for HSE06 and TASK. No segregation energy has been checked against a measurement."}, {"for": ["F on a site of Te, at a charge of +1", "Cl on a site of Te, at a charge of +1", "Br on a site of Te, at a charge of +1", "I on a site of Te, at a charge of +1"], "about": "Each energy is against a site far from the fault, and is negative where the fault binds the guest. The fault is polar: in r²SCAN an electron's potential energy steps by +0.015 eV across it, as the height rises towards the cation face. So a positive guest lies 0.015 eV higher anywhere below the fault, until free carriers screen the step. Its energies are shifted to count from the crystal on the other side, with the repeated cell's own field taken out. Every method takes r²SCAN's step, so they agree more than they otherwise would. r²SCAN relaxed a member in the DFT code, with plane waves and PAW, and any other functional is a single point on that structure, scaled to its own volume but for HSE06 and TASK. No segregation energy has been checked against a measurement."}], "members": [{"member": "a vacancy of Te, neutral", "note": "In these narrow cells the rebonded form of such a vacancy differs by up to 0.06 eV in r²SCAN between directions that are alike in the perfect crystal. By an estimate that shifts a site's energy by up to about 0.025 eV, which can be over 100% of it.", "r2SCAN": -0.009, "HSE06": -0.013, "PBEsol": -0.012}, {"member": "N on a site of Te, at a charge of −1", "r2SCAN": 0.031, "HSE06": 0.024, "PBEsol": 0.032}, {"member": "O on a site of Te, neutral", "r2SCAN": -0.001, "HSE06": -0.008, "PBEsol": -0.004}, {"member": "F on a site of Te, at a charge of +1", "r2SCAN": -0.013, "HSE06": -0.011, "PBEsol": -0.017}, {"member": "P on a site of Te, at a charge of −1", "r2SCAN": 0.028, "HSE06": 0.025, "PBEsol": 0.03}, {"member": "S on a site of Te, neutral", "r2SCAN": -0.001, "HSE06": -0.002, "PBEsol": 0.0}, {"member": "Cl on a site of Te, at a charge of +1", "r2SCAN": -0.008, "HSE06": -0.007, "PBEsol": -0.01}, {"member": "As on a site of Te, at a charge of −1", "r2SCAN": 0.026, "HSE06": 0.023, "PBEsol": 0.028}, {"member": "Se on a site of Te, neutral", "r2SCAN": 0.0, "HSE06": -0.001, "PBEsol": 0.001}, {"member": "Br on a site of Te, at a charge of +1", "r2SCAN": -0.006, "HSE06": -0.004, "PBEsol": -0.007}, {"member": "Sb on a site of Te, at a charge of −1", "r2SCAN": 0.022, "HSE06": 0.02, "PBEsol": 0.023}, {"member": "I on a site of Te, at a charge of +1", "r2SCAN": -0.004, "HSE06": -0.002, "PBEsol": -0.005}], "agreement": {"margin": 0.01, "all methods": {"on_each_member's_sign": {"agree": 5, "disagree": 0, "too_close_to_tell": 7}, "on_each_pair's_order": {"agree": 32, "disagree": 0, "too_close_to_tell": 34}}, "HSE06 against r2SCAN": {"on_each_member's_sign": {"agree": 5, "disagree": 0, "too_close_to_tell": 7}, "on_each_pair's_order": {"agree": 32, "disagree": 0, "too_close_to_tell": 34}, "mean_difference": -0.00175, "mean_absolute_difference_as_percent_of_the_mean_size": 23.5, "mean_absolute_difference_in_changes_between_members_as_percent_of_their_mean_size": 20.6}, "PBEsol against r2SCAN": {"on_each_member's_sign": {"agree": 5, "disagree": 0, "too_close_to_tell": 7}, "on_each_pair's_order": {"agree": 35, "disagree": 0, "too_close_to_tell": 31}, "mean_difference": -0.0005, "mean_absolute_difference_as_percent_of_the_mean_size": 14.8, "mean_absolute_difference_in_changes_between_members_as_percent_of_their_mean_size": 13.4}}}, {"quantity": "the segregation energy on the next site, 3.3 Å from the fault's middle, in eV", "methods_and_checks": [{"for": ["a vacancy of Te, neutral", "O on a site of Te, neutral", "S on a site of Te, neutral", "Se on a site of Te, neutral"], "about": "Each energy is against a site far from the fault, and is negative where the fault binds the guest. r²SCAN relaxed a member in the DFT code, with plane waves and PAW, and any other functional is a single point on that structure, scaled to its own volume but for HSE06 and TASK. No segregation energy has been checked against a measurement."}, {"for": ["N on a site of Te, at a charge of −1", "P on a site of Te, at a charge of −1", "As on a site of Te, at a charge of −1", "Sb on a site of Te, at a charge of −1"], "about": "Each energy is against a site far from the fault, and is negative where the fault binds the guest. The fault is polar: in r²SCAN an electron's potential energy steps by +0.015 eV across it, as the height rises towards the cation face. So a negative guest lies 0.015 eV higher anywhere above the fault, until free carriers screen the step. Its energies are shifted to count from the crystal on the other side, with the repeated cell's own field taken out. Every method takes r²SCAN's step, so they agree more than they otherwise would. r²SCAN relaxed a member in the DFT code, with plane waves and PAW, and any other functional is a single point on that structure, scaled to its own volume but for HSE06 and TASK. No segregation energy has been checked against a measurement."}, {"for": ["F on a site of Te, at a charge of +1", "Cl on a site of Te, at a charge of +1", "Br on a site of Te, at a charge of +1", "I on a site of Te, at a charge of +1"], "about": "Each energy is against a site far from the fault, and is negative where the fault binds the guest. The fault is polar: in r²SCAN an electron's potential energy steps by +0.015 eV across it, as the height rises towards the cation face. So a positive guest lies 0.015 eV higher anywhere below the fault, until free carriers screen the step. Its energies are shifted to count from the crystal on the other side, with the repeated cell's own field taken out. Every method takes r²SCAN's step, so they agree more than they otherwise would. r²SCAN relaxed a member in the DFT code, with plane waves and PAW, and any other functional is a single point on that structure, scaled to its own volume but for HSE06 and TASK. No segregation energy has been checked against a measurement."}], "members": [{"member": "a vacancy of Te, neutral", "note": "In these narrow cells the rebonded form of such a vacancy differs by up to 0.06 eV in r²SCAN between directions that are alike in the perfect crystal. By an estimate that shifts a site's energy by up to about 0.025 eV, which can be over 100% of it.", "r2SCAN": -0.009, "HSE06": -0.015, "PBEsol": -0.01}, {"member": "N on a site of Te, at a charge of −1", "r2SCAN": 0.028, "HSE06": 0.022, "PBEsol": 0.027}, {"member": "O on a site of Te, neutral", "r2SCAN": -0.006, "HSE06": -0.013, "PBEsol": -0.01}, {"member": "F on a site of Te, at a charge of +1", "r2SCAN": -0.018, "HSE06": -0.021, "PBEsol": -0.02}, {"member": "P on a site of Te, at a charge of −1", "r2SCAN": 0.027, "HSE06": 0.024, "PBEsol": 0.027}, {"member": "S on a site of Te, neutral", "r2SCAN": -0.002, "HSE06": -0.003, "PBEsol": -0.002}, {"member": "Cl on a site of Te, at a charge of +1", "r2SCAN": -0.012, "HSE06": -0.011, "PBEsol": -0.012}, {"member": "As on a site of Te, at a charge of −1", "r2SCAN": 0.025, "HSE06": 0.023, "PBEsol": 0.025}, {"member": "Se on a site of Te, neutral", "r2SCAN": -0.001, "HSE06": -0.002, "PBEsol": -0.001}, {"member": "Br on a site of Te, at a charge of +1", "r2SCAN": -0.009, "HSE06": -0.009, "PBEsol": -0.01}, {"member": "Sb on a site of Te, at a charge of −1", "r2SCAN": 0.021, "HSE06": 0.021, "PBEsol": 0.021}, {"member": "I on a site of Te, at a charge of +1", "r2SCAN": -0.007, "HSE06": -0.006, "PBEsol": -0.007}], "agreement": {"margin": 0.01, "all methods": {"on_each_member's_sign": {"agree": 6, "disagree": 0, "too_close_to_tell": 6}, "on_each_pair's_order": {"agree": 35, "disagree": 0, "too_close_to_tell": 31}}, "HSE06 against r2SCAN": {"on_each_member's_sign": {"agree": 6, "disagree": 0, "too_close_to_tell": 6}, "on_each_pair's_order": {"agree": 35, "disagree": 0, "too_close_to_tell": 31}, "mean_difference": -0.00225, "mean_absolute_difference_as_percent_of_the_mean_size": 18.8, "mean_absolute_difference_in_changes_between_members_as_percent_of_their_mean_size": 17.0}, "PBEsol against r2SCAN": {"on_each_member's_sign": {"agree": 6, "disagree": 0, "too_close_to_tell": 6}, "on_each_pair's_order": {"agree": 36, "disagree": 0, "too_close_to_tell": 30}, "mean_difference": -0.00075, "mean_absolute_difference_as_percent_of_the_mean_size": 5.5, "mean_absolute_difference_in_changes_between_members_as_percent_of_their_mean_size": 6.1}}}]}